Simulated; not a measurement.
{"reaction": "Ru(acac)2(CO)2 + SiH2I2 → Ru(acac)I(CO)2 + SiH2IOC(CH3)(CHC(CH3)(O))", "what": "Exchange of ligands in the gas: acac on Ru changes places with I on the Si of SiH2I2.", "abbreviations": {"acac": "acetylacetonate, C5H7O2"}, "about": "One reaction of two uncharged molecules in the gas. The first is a precursor for atomic layer or chemical vapour deposition, a fragment of one or the product of its earlier exchanges, and the other a co-reactant, etchant, by-product or radical that it may meet. Such reactions run where doses overlap, and are only analogues of those on a surface. The reaction was listed by rule, so the same pair may react faster in another way, and its molecules may never have been made. Each is taken as a monomer, though some, such as BH3 and many of Al's, dimerise. Formulas show which atoms are joined, and no multiple bonds.", "method": {"program": "PySCF 2.15.1, in Gaussian basis sets with density fitting. Elements beyond Kr have scalar-relativistic core potentials, and lighter ones no relativity.", "search": "The learned potential OrbMol-v2 searched each molecule's shapes, conformers and spins. It sought the path from random guesses with the bonds half made, and by drawing the free molecules together, and followed each saddle down on both sides. Isomers of one complex are taken to interconvert freely.", "structures": "The lowest few forms of each molecule and the lowest path's saddles were relaxed in ωB97X-D3(BJ), in def2-TZVP with def2-SVP on C and H. So were that path's intermediates, and the reactants' complex and the deepest one where the potential binds them by over 34 kJ/mol, in one whole spin. That functional also gave the harmonic vibrations (by finite differences), the dipoles, the Mayer bond orders and the Hirshfeld charges, whose free atoms are spherical, spin-restricted Hartree–Fock ones. A structure that is marked as repeated is ωB97X-V's instead, as are its vibrations.", "energies": "Single points on those structures in def2-TZVPD, with no counterpoise correction. ωB97M-V is the main method, and each molecule has the spin that is lowest in it. Open shells are unrestricted, and so is a singlet saddle, pair's complex or molecule with a partly filled d shell, where ωB97X-D3(BJ) finds that lower. Those states were tested for stability only in that functional, from which the others start. The d⁰ molecules of Cr, Ru and Os were tested too, unless a doubt says otherwise, but are taken as open shells only where all four functionals prefer that by 8 kJ/mol or more, since exact exchange favours it. Other singlet molecules are restricted and untested. r²SCAN has no exact exchange, and usually puts barriers too low. Spin–orbit coupling is left out, but for the levels of free O, OH and halogen atoms, which are from separate first-order PBE0 runs in our DFT code.", "thermal_terms": "Ideal gases at 1 bar, of rigid rotors with unscaled harmonic vibrations, each in one conformer. The entropy of modes under about 100 cm⁻¹ is damped by Grimme's formula. All the methods share these terms.", "rates": "Transition-state theory from the free reactants over each saddle, with Eckart's tunnelling. That is in series with their meeting, as hard spheres 5 Å across, and with the products' parting, by detailed balance with such a meeting (or for a single product, with its falling apart at kT/h). They're forward rates, in the limit of high pressure, with any complex in a steady state. An error of 10 kJ/mol changes one eightfold at 300 °C. The shared entropies' error can be tenfold too, and isn't in the spread."}, "known_errors": ["Against measurements on small molecules, ωB97M-V missed three of our five marks. Its reaction enthalpies are off by 7 kJ/mol on average (8%) in 27 cases with no transition metal, which passed, and by 20 (24%) in 14 with one, which missed. Its 16 rates of abstraction are off threefold on average, which passed. Its 12 other rates are off twentyfold, and their changes between like cases by 106%, which missed. The worst are its only two of transition metals: Ti(NMe2)4 with NH3 is ten million times too slow, for no known reason, and Fe(CO)4 with H2, which changes spin, 20,000 times too fast. Its 20 activation energies are off by 7 kJ/mol (42%), which missed. In that order CCSD(T), which lacks that Ti case, is off by 6%, 16%, elevenfold, eightfold and 21%. Four more cases have no calculated rate. Nearly all the rates are of silanes and germanes, and none is of Mo, W, Ru, Rh or Ir, nor of an exchange between centres, a silylation, an addition to an oxo or a transfer of O.", "In 47 random cases with a rate, most of them small, a separate search from other random starts gave one over ten times higher in 1 (2%), by 300,000 times, and over ten times lower in 2.", "DFT refines only the potential's lowest saddle for a stage, unless that fails. "], "molecules": {"Ru(acac)2(CO)2": {"spin": "singlet", "reacting_bonds": ["Ru–O 2.05 Å, order 0.52; summed over that group's 2 donor atoms, 0.96"], "charges_e": ["Ru +0.45"], "dipole_D": 2.99, "symmetry_number": 2}, "SiH2I2": {"spin": "singlet", "reacting_bonds": ["Si–I 2.41 Å, order 1.18"], "charges_e": ["Si +0.24"], "dipole_D": 0.84, "symmetry_number": 2}, "Ru(acac)I(CO)2": {"spin": "singlet", "reacting_bonds": ["Ru–I 2.57 Å, order 1.19"], "charges_e": ["Ru +0.38"], "dipole_D": 4.41, "symmetry_number": 1}, "SiH2IOC(CH3)(CHC(CH3)(O))": {"spin": "singlet", "reacting_bonds": ["Si–O 1.72 Å, order 0.88; summed over that group's 2 donor atoms, 1.44"], "charges_e": ["Si +0.33"], "dipole_D": 8.19, "symmetry_number": 1}}, "reaction_enthalpy_at_298_K_kJ_mol": {"ωB97M-V": 30.5, "PW6B95-D3(BJ)": 20.2, "PBE0-D3(BJ)": 25.7, "r²SCAN-D4": 42.0, "range": "21.8 kJ/mol, 74% of their mean size", "signs": "agree"}, "of_which_zero_point_kJ_mol": 1.1, "reaction_entropy_at_298_K_J_mol_K": 21.5, "ωB97M-V_reaction_free_energy_at_1_bar_kJ_mol": {"100 °C": 22.3, "200 °C": 19.8, "300 °C": 17.3, "400 °C": 14.7}, "paths": [{"whole_spin": "singlet", "tries": 224, "path": "The lowest found. A lower one may exist.", "stages": [{"repeated": "So it was repeated in ωB97X-V, which gave any structure and vibrations here. ", "saddle_between": "the reactants' complex and the products' complex, by descents on the potential, whose saddle is like this one", "imaginary_mode_cm-1": "63i", "enthalpy_over_the_free_reactants_at_298_K_kJ_mol": {"ωB97M-V": 55.9, "PW6B95-D3(BJ)": 49.1, "PBE0-D3(BJ)": 56.8, "r²SCAN-D4": 71.2, "range": "22.1 kJ/mol, 38% of their mean size", "signs": "agree"}, "of_which_zero_point_kJ_mol": 1.8, "entropy_at_298_K_J_mol_K": -195.5, "parting": ["Ru–O 2.10 Å, order 0.39; summed over that group's 2 donor atoms, 0.44", "Si–I 2.88 Å, order 0.59"], "forming": ["Ru–I 3.68 Å, order 0.15", "Si–O 1.71 Å, order 0.86"], "charge_on_the_first_reactants_atoms_e": 0.46, "structure_Å": "Ru 0.00 0.00 0.00; C 1.97 1.95 3.29; H 2.16 3.00 3.52; H 2.92 1.40 3.19; H 1.40 1.49 4.12; C 1.15 1.78 2.03; O 1.08 0.58 1.60; C 0.51 2.89 1.47; H 0.67 3.86 1.96; C -0.43 2.87 0.42; C -1.19 4.12 0.07; H -2.19 4.03 0.53; H -1.32 4.18 -1.02; H -0.70 5.02 0.45; O -0.76 1.85 -0.28; C 2.37 -3.47 1.22; H 2.98 -3.25 2.11; H 2.11 -4.54 1.26; H 2.95 -3.27 0.31; C 1.12 -2.62 1.25; O 0.94 -1.85 0.28; C 0.25 -2.80 2.38; H 0.64 -3.37 3.22; C -1.08 -2.46 2.42; C -1.94 -2.80 3.59; H -2.38 -1.88 4.00; H -2.76 -3.47 3.27; H -1.36 -3.31 4.38; O -1.65 -1.84 1.39; C 1.32 0.38 -1.20; O 2.15 0.64 -1.93; C -1.10 -0.67 -1.43; O -1.71 -1.05 -2.30; I -3.85 -3.73 0.08; Si -3.32 -1.49 1.18; H -4.27 -1.60 2.29; H -3.53 -0.62 0.02; I -2.52 0.94 2.52"}], "lowest_complexes_found": [{"what": "the products' complex", "enthalpy_over_the_free_reactants_at_298_K_kJ_mol": {"ωB97M-V": -97.5, "PW6B95-D3(BJ)": -99.4, "PBE0-D3(BJ)": -93.6, "r²SCAN-D4": -72.9, "range": "26.5 kJ/mol, 29% of their mean size", "signs": "agree"}, "entropy_at_298_K_J_mol_K": -190.0, "parting": ["Ru–O 4.12 Å, order 0.00", "Si–I 3.73 Å, order 0.06"], "forming": ["Ru–I 2.67 Å, order 0.90", "Si–O 1.72 Å, order 0.89; summed over that group's 2 donor atoms, 1.60"], "other_bonds_between_the_two": ["Ru–I 2.75 Å, order 0.56"], "charge_on_the_first_reactants_atoms_e": 0.19}]}], "rates": {"°C": [100, 200, 300, 400], "log10_rate_constant_cm3_per_molecule_and_s": {"ωB97M-V": [-24.6, -22.8, -21.6, -20.8], "PW6B95-D3(BJ)": [-23.6, -22.0, -21.0, -20.3], "PBE0-D3(BJ)": [-24.7, -22.9, -21.7, -20.9], "r²SCAN-D4": [-26.7, -24.5, -23.0, -22.0], "range": [3.1, 2.5, 2.0, 1.7]}, "ωB97M-V_log10_chance_per_collision": [-14.8, -13.1, -12.0, -11.2], "ωB97M-V_limited_at_300_°C_by": "a saddle", "ωB97M-V_tunnelling_factor_at_the_highest_saddle": [1.0, 1.0, 1.0, 1.0]}, "run_times": ["search over shapes, conformers and spins, with the learned potential OrbMol-v2 (33 atoms): 311 s on 16 vCPUs (AMD EPYC).", "ωB97X-D3(BJ) relaxations and vibrations, and single points in four functionals, in PySCF (33 atoms): 7,561 s on 32 vCPUs (AMD EPYC).", "search over shapes, conformers and spins, with the learned potential OrbMol-v2, 3 runs (5 to 20 atoms): 13 to 174 s each on 4 vCPUs (AMD EPYC, Intel Xeon).", "ωB97X-D3(BJ) relaxations and vibrations, and single points in four functionals, in PySCF (5 atoms): 118 s on 4 vCPUs (AMD EPYC).", "ωB97X-D3(BJ) relaxations and vibrations, and single points in four functionals, in PySCF (20 atoms): 5,475 s on 16 vCPUs (Intel Xeon).", "ωB97X-D3(BJ) relaxations and vibrations, and single points in four functionals, in PySCF (18 atoms): 1,119 s on 8 vCPUs (Intel Xeon).", "search for a reaction's path, with the learned potential OrbMol-v2, 2 runs (38 atoms): 2,253 to 3,352 s each on 16 vCPUs (AMD EPYC, Intel Xeon).", "ωB97X-D3(BJ) saddle search and vibrations, and single points in four functionals, in PySCF (38 atoms): 21,697 s on 32 vCPUs (AMD EPYC).", "ωB97X-V saddle search and vibrations, and single points in four functionals, in PySCF (38 atoms): 31,708 s on 32 vCPUs (AMD EPYC).", "ωB97X-D3(BJ) relaxation of a complex, its vibrations, and single points in four functionals, in PySCF (38 atoms): 32,514 s on 32 vCPUs (AMD EPYC)."]}